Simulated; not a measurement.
{"formula": "La3AuO6", "space_group": "P2/m", "property": "Bader charges", "method": {"name": "r²SCAN, with Bader's analysis of the density", "program": "our DFT code", "known_error": "In our tests on over 100 crystals, our DFT code's and VASP's mean charges of an element differed by 0.01 e in the median, and by about 0.3 e at most, in perchlorates, where our DFT code's match a calculation with all the electrons."}, "notes": ["Sites are numbered by element in the order of the structure's list, and are given only where an element's atoms differ by 0.05 e or more.", "A Bader charge is not an oxidation state: in a salt it's usually smaller, and in an alloy it also counts how the atoms share the space.", "Our own script averages the atoms' charges, and gives any maximum of the density on a bond between two like atoms of a non-metal or metalloid to those atoms.", "The values leave out spin–orbit coupling.", "The remaining notes are on the crystal's structure and ground state.", "In our tests on compounds of Rh, Ir, Pd, Pt or Au with oxygen or a halogen, the gap in r²SCAN was typically 30 to 50% narrower than HSE06's, which may itself be too wide."], "structure": {"cell": {"a": 3.993, "b": 5.75, "c": 6.979, "beta": 104.16}, "sites": [["La", "1a", 0, 0, 0], ["La", "2n", 0.3859, 0.5, 0.726], ["Au", "1c", 0, 0, 0.5], ["O", "2j", 0.5, 0.2537, 0], ["O", "4o", 0.1378, 0.2494, 0.3336]], "relaxed_in": "r²SCAN", "starting_structure": "a guess, made by putting other elements into another crystal's structure, and relaxing or resizing it with learned potentials"}, "values": {"mean_charges_e": {"La": 2.13, "Au": 1.07, "O": -1.24}, "charges_of_unlike_sites_e": {"La1": 2.17, "La2": 2.11, "O1": -1.36, "O2": -1.19}, "mean_basin_volumes_Å3": {"La": 18.3, "Au": 18.8, "O": 13.6}}, "ground_state": {"method": "r²SCAN", "program": "our DFT code", "energy_above_hull_meV_per_atom": 0, "magnetic_order": "none"}, "run_times": {"this_property": ["Our DFT code, r²SCAN single point with Bader charges (10 atoms, 256 k-points): 22 s on 4 vCPUs (AMD EPYC)."]}}